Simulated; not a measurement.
{"property": "nucleation of a metal on a surface: a small cluster, flat against heaped", "metal": "Ni", "atoms": 6, "substrate": "bare monoclinic HfO₂(-111)", "series": ["Ni clusters on bare monoclinic HfO₂(-111), by the number of atoms", "Clusters of 6 atoms on bare monoclinic HfO₂(-111), by the metal", "Clusters of 6 Ni atoms, by the substrate"], "slab": "The slab was cut from the bulk crystal, with 3 trilayers, of which the lowest is held. Its back is bare and relaxed. Its cell has 108 atoms.", "method": "Plane-wave PAW DFT, with a dipole correction, a 2×2 k-mesh and 0.03 eV of Gaussian smearing, from which the energies are extrapolated to none. r²SCAN+rVV10 (cutoff 570 eV) chose the structures. PBEsol (510 eV) and rev-vdW-DF2 (510 eV) relaxed those again wherever they give a value, with no wider search. All are on r²SCAN+rVV10's lattice. HSE06+D3(BJ) (510 eV) gives single points on r²SCAN+rVV10's structures. In the DFT code each final energy had a search for lower electronic states with collinear spins, which doesn't try every magnetic order. There is no spin–orbit, zero-point or thermal term, and no vibrations were calculated. The free atom is in each method's lowest state, which needn't be the real atom's.", "search": "The learned potentials PET-MAD-S v1.6.0 and PET-OMat-S v1.0.0 (with D3) and a third one relaxed 550 random, grown and altered starts, and any that split or came within 4.3 Å of its periodic image was dropped. r²SCAN+rVV10 at 450 eV on a 1×1 k-mesh shifted off Γ began to relax 24 of their low structures, and went on with 9, of which 2 had the full settings. A potential also chose some of the relaxations' steps, but every structure here ends on DFT's own forces (at most 0.06 eV/Å, or 0.08 in the other relaxed methods).", "definitions": "A cluster is heaped if an atom sits on top of others, or stands over 1.2 Å above one and clearly further from the slab, so an upright one counts. Any other is called flat, and can be tilted, puckered or even three-dimensional. Either may be a saddle. One under which a bond of the slab has parted counts apart, as reacted. Reactions, alloying and defects weren't searched for. But for their difference, the energies are of the lower of flat and heaped, and a positive binding is a gain.", "known_errors": "This method missed our own marks against measurements. In r²SCAN+rVV10, dimers' binding on metals had a median error of 47% (0.09 eV; always guessing the measured median gives 34%), too strong in 6 of 14, with the right sign in 10 of 11 changes over 0.1 eV. Lone atoms' binding, nearly all on metals, had a median error of 26% (0.53 eV; always guessing the measured median gives 15%), too strong in 21 of 26, with the right sign in 48 of 62 changes over 0.1 eV. Whether the flat cluster of six is the lower gave the observed wetting in 50 of 59 pairs, and wrongly said 'wets' in 9 and 'does not wet' in 0, while guessing that metals alone are wetted gets 50. No nitride, silica or passivated face was among these. A search of twice the effort from another seed, on 25 random pairs of this sort, ended over 0.1 eV lower for 8 of 129 structures and as much higher for 1 (by at most 1.2 eV, or 11% of that one's binding against free atoms). It found 6 forms that the first hadn't, and missed 3. With a denser mesh (and a metal one layer thicker) or a wider sheet, the binding per atom of 12 clusters of four against free atoms moved by at most 0.09 eV (2%). Heaped less flat moved by at most 0.11 eV (10% of its mean size), but for one case whose new search missed the lowest heap, by 2.0 eV.", "doubts": ["Some of these results are doubtful; see the notes after them."], "note": "Its flat form's atoms differ in height by 1.0 Å, so that form isn't a level layer.", "energies_eV": {"heaped less flat, for the whole cluster (positive if flat is lower)": {"r²SCAN+rVV10": -0.18, "PBEsol": -0.81, "rev-vdW-DF2": -0.76}, "binding per atom, against lone adatoms": {"r²SCAN+rVV10": 1.21, "PBEsol": 1.53, "rev-vdW-DF2": 1.47}, "binding of the last atom, against a lone adatom": {"r²SCAN+rVV10": 1.54, "PBEsol": 1.61, "rev-vdW-DF2": 1.58}, "energy per atom over the bulk metal": {"r²SCAN+rVV10": 1.47, "PBEsol": 1.53, "rev-vdW-DF2": 1.42}, "binding per atom, against free atoms": {"r²SCAN+rVV10": 3.38, "PBEsol": 3.93, "rev-vdW-DF2": 3.46}, "binding against two clusters, of 4 and 2 atoms": {"r²SCAN+rVV10": 1.73, "PBEsol": 2.07, "rev-vdW-DF2": 1.84}, "binding against two clusters, of 3 and 3 atoms": {"r²SCAN+rVV10": 1.91, "PBEsol": 2.47, "rev-vdW-DF2": 2.34}}, "agreement_on_the_sign": {"heaped less flat, for the whole cluster (positive if flat is lower)": "all 3 methods agree", "binding per atom, against lone adatoms": "all 3 methods agree"}, "changes_of_form": ["In HSE06+D3(BJ) the heaped cluster gave no value."], "structures_in_r²SCAN+rVV10": {"surface_cell_ang": [[11.87, 0.0], [-4.94, 11.03]], "flat": {"shape": "three-dimensional", "raised_atoms": 0, "distances_between_neighbours_ang": [2.29, 2.3, 2.3, 2.31, 2.31, 2.36, 2.37, 2.42, 2.42], "each_atom's_nearest_in_the_slab_ang": ["O 1.92", "Hf 2.94, O 3.36", "O 2.24", "O 1.90", "O 1.95, O 2.01", "O 1.91"], "heights_over_the_clean_slab's_highest_atom_but_H_ang": [0.78, 1.65, 1.03, 1.46, 0.63, 0.92], "largest_move_of_a_slab_atom_but_H_ang": 0.57, "bader_charge_e": 0.34, "atoms'_Hirshfeld_moments_muB": [0.7, 1.1, 0.8, 1.1, 1.1, 1.1], "moment_of_the_cell_muB": 6.0, "highest_filled_and_lowest_empty_level_on_the_mesh_from_the_vacuum_eV": [-4.2, -3.57], "binding_within_the_cluster_lifted_off_and_frozen_eV": 12.85, "binding_of_that_frozen_cluster_to_the_slab_eV": 7.26, "distance_to_its_periodic_image_ang": 7.7, "atoms_from_its_middle_ang": ["Ni 0.79 -0.94 -0.30", "Ni -1.19 -0.17 0.57", "Ni 0.55 1.39 -0.05", "Ni 2.63 0.24 0.38", "Ni -1.75 1.83 -0.45", "Ni -1.03 -2.35 -0.15"], "nearest_slab_atoms_ang": ["O 3.92 0.16 -1.02", "O -2.33 -3.44 -1.04", "O 1.42 -0.94 -2.12", "O -1.81 3.68 -1.05", "O -1.97 1.38 -2.40", "O 1.17 2.99 -1.48", "Hf 2.29 1.08 -2.03", "Hf -0.77 -0.45 -2.32", "Hf -0.61 3.00 -2.61", "Hf 1.73 -2.98 -2.19", "O -0.37 -2.49 -3.01", "O 0.50 -4.56 -1.54", "O -2.74 -1.02 -2.28", "Hf -3.95 0.72 -2.27", "O -4.50 2.82 -1.63", "O 0.45 1.18 -3.20", "Hf -1.29 -4.39 -2.59"]}, "heaped": {"shape": "three-dimensional", "raised_atoms": 1, "distances_between_neighbours_ang": [2.23, 2.27, 2.27, 2.28, 2.31, 2.32, 2.33, 2.35, 2.42, 2.49, 3.07, 3.19], "each_atom's_nearest_in_the_slab_ang": ["O 1.92", "Hf 3.92", "O 1.94", "O 1.95", "O 1.91", "O 1.92"], "heights_over_the_clean_slab's_highest_atom_but_H_ang": [1.15, 2.42, 0.96, 0.69, 1.01, 0.85], "largest_move_of_a_slab_atom_but_H_ang": 0.62, "bader_charge_e": 0.35, "atoms'_Hirshfeld_moments_muB": [1.2, 0.6, 0.7, 0.3, 1.0, 0.4], "moment_of_the_cell_muB": 4.0, "highest_filled_and_lowest_empty_level_on_the_mesh_from_the_vacuum_eV": [-4.08, -3.5], "binding_within_the_cluster_lifted_off_and_frozen_eV": 13.4, "binding_of_that_frozen_cluster_to_the_slab_eV": 6.9, "distance_to_its_periodic_image_ang": 7.9, "atoms_from_its_middle_ang": ["Ni -0.34 -2.49 -0.03", "Ni 0.03 0.28 1.24", "Ni 1.25 1.60 -0.22", "Ni -1.19 -0.43 -0.49", "Ni -1.00 1.86 -0.17", "Ni 1.26 -0.82 -0.33"], "nearest_slab_atoms_ang": ["O -0.95 3.49 -1.16", "O -1.41 -3.64 -1.13", "O 2.32 -1.10 -1.90", "O 2.09 2.80 -1.49", "O -1.76 -1.12 -2.22", "Hf 0.22 -0.57 -2.59", "Hf -2.96 0.65 -2.34", "O -1.03 1.24 -2.92", "Hf 3.30 0.83 -2.02", "Hf 0.26 2.79 -2.70", "O -3.58 2.72 -1.74", "O 1.47 0.99 -3.32", "O -4.15 -0.98 -1.66", "O 0.62 -2.61 -3.12", "O 1.44 -4.67 -1.65", "Hf -0.37 -4.52 -2.68", "Hf 2.68 -3.12 -2.33"]}}, "states_in_HSE06+D3(BJ)": {"flat": {"moment_of_the_cell_muB": 6.0, "highest_filled_and_lowest_empty_level_on_the_mesh_from_the_vacuum_eV": [-4.58, -2.77]}, "clean slab": {"band_edges_from_the_vacuum_on_a_2x2_mesh_through_Gamma_eV": [-7.52, -1.91]}}, "lone_adatom": {"binding_against_the_free_atom_eV": {"r²SCAN+rVV10": 2.17, "PBEsol": 2.4, "rev-vdW-DF2": 1.99, "HSE06+D3(BJ)": 1.81}, "in_r²SCAN+rVV10": {"each_atom's_nearest_in_the_slab_ang": ["O 1.93, O 2.07"], "heights_over_the_clean_slab's_highest_atom_but_H_ang": [0.66], "largest_move_of_a_slab_atom_but_H_ang": 0.18, "bader_charge_e": 0.13, "atoms'_Hirshfeld_moments_muB": [1.6], "moment_of_the_cell_muB": 2.0, "highest_filled_and_lowest_empty_level_on_the_mesh_from_the_vacuum_eV": [-4.44, -2.92]}}, "free_atom's_unpaired_electrons": {"r²SCAN+rVV10": 2.0, "PBEsol": 2.0, "rev-vdW-DF2": 2.0, "HSE06+D3(BJ)": 2.0}, "bulk_metal_cohesive_energy_eV": {"r²SCAN+rVV10": 4.85, "PBEsol": 5.46, "rev-vdW-DF2": 4.88}, "clean_slab_in_r²SCAN+rVV10": {"band_edges_from_the_vacuum_on_a_2x2_mesh_through_Gamma_eV": [-6.84, -2.35]}, "other_runs": "Those of the lone adatom, the clean slab and the other references are in this pair's record of two atoms, and each smaller cluster's in its own.", "notes_on_the_results": {"doubts": ["With 1 Ni a reacted structure lies lower in r²SCAN+rVV10, so the intact ones that the energies use are only metastable.", "The program questioned the state or energy of the heaped cluster of 5 in r²SCAN+rVV10 (unconfirmed_state) and the free atom in rev-vdW-DF2 (unconfirmed_state)."]}, "run_times": ["relaxations with a learned potential, and not DFT, 5 runs (114 atoms): 2 to 39 s each on one shared H100.", "search for a cluster's structures on the learned potential PET-MAD-S v1.6.0 (114 atoms): 930 s on 8 vCPUs (Intel Xeon).", "search for a cluster's structures on the learned potential PET-OMat-S v1.0.0 (114 atoms): 662 s on 8 vCPUs (AMD EPYC).", "r²SCAN+rVV10 points of a first look at a cluster, in the DFT code, 9 runs (114 atoms): 177 to 794 s each on 8 vCPUs (AMD EPYC, Intel Xeon).", "r²SCAN+rVV10 points of a first look at a cluster (first steps chosen on PET-MAD-S v1.6.0, corrected to them), in the DFT code, 7 runs (114 atoms): 314 to 1,125 s each on 8 vCPUs (AMD EPYC, Intel Xeon).", "r²SCAN+rVV10 points of a first look at a cluster (first steps chosen on PET-OMat-S v1.0.0, corrected to them), in the DFT code, 8 runs (114 atoms): 319 to 1,130 s each on 8 vCPUs (AMD EPYC, Intel Xeon).", "r²SCAN+rVV10 points that relax a cluster, in the DFT code, 2 runs (114 atoms): 1,044 to 1,181 s each on 8 vCPUs (Intel Xeon).", "r²SCAN+rVV10 points that relax a cluster (first steps chosen on PET-MAD-S v1.6.0, corrected to them), in the DFT code, 6 runs (114 atoms): 853 to 1,919 s each on 8 vCPUs (Intel Xeon).", "r²SCAN+rVV10 points that relax a cluster (first steps chosen on PET-OMat-S v1.0.0, corrected to them), in the DFT code (114 atoms): 3,581 s on 8 vCPUs (Intel Xeon).", "r²SCAN+rVV10 points that relax a cluster, with the search for lower states (first steps chosen on PET-OMat-S v1.0.0, corrected to them), in the DFT code (114 atoms): 3,545 s on 16 vCPUs (Intel Xeon).", "r²SCAN+rVV10 points that relax a cluster, with the search for lower states, in the DFT code (114 atoms): 4,124 s on 16 vCPUs (Intel Xeon).", "PBEsol points that relax a cluster, with the search for lower states (first steps chosen on PET-OMat-S v1.0.0, corrected to them), in the DFT code (114 atoms): 928 s on 16 vCPUs (AMD EPYC).", "rev-vdW-DF2 points that relax a cluster, with the search for lower states (first steps chosen on PET-OMat-S v1.0.0, corrected to them), in the DFT code (114 atoms): 2,280 s on 16 vCPUs (Intel Xeon 6975P-C).", "HSE06+D3(BJ) single point, with no result as it ran out of memory, 2 runs: 6,050 to 8,662 s each on 32 vCPUs (AMD EPYC).", "HSE06+D3(BJ) single point of a cluster on its slab, with the search for lower states, in the DFT code (114 atoms): 11,619 s on 60 vCPUs (Intel Xeon).", "r²SCAN+rVV10 single points of a cluster lifted off its slab, with the search for lower states, in the DFT code, 2 runs (6 atoms): 1,235 to 2,697 s each on 8 vCPUs (Intel Xeon).", "PBEsol points that relax a cluster, with the search for lower states, in the DFT code (114 atoms): 2,265 s on 16 vCPUs (Intel Xeon Platinum 8488C).", "rev-vdW-DF2 points that relax a cluster, with the search for lower states, in the DFT code (114 atoms): 1,878 s on 16 vCPUs (Intel Xeon 6975P-C).", "HSE06+D3(BJ) single point, with no result as it ran out of memory: 18,132 s on 60 vCPUs (Intel Xeon)."]}